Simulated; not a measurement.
{"material": "I4/mcm KN₃(100) on P2₁/m V₂O₅(001)", "family": "junctions of semiconductors and insulators", "design": {"substrate": "V2O5", "film": "KN3", "fit": 1}, "method": "One abrupt interface between two stoichiometric slabs in vacuum, at 0 K, with the film strained to the substrate. Indices are on the axes of each space group's standard setting. Each crystal was relaxed beforehand in r²SCAN+rVV10 in VASP. The learned potential PET-MAD ranked its faces and endings, and with D3 chose the arrangement, and but for magnetic metals and some other magnets set the film's thinning and inner displacements and each slab's far face, which DFT holds as they are. r²SCAN+rVV10 in our DFT code (PAW, 480 eV, dipole correction) relaxed up to 6 Å on each side of the interface, and the same atoms of each slab alone, for up to three pairs of endings. The values are those of the pair with the highest work of separation less the cost of its two cuts, which is the potential's less what the bare slabs gain in DFT. Band edges are those of the unstrained bulk crystals in HSE06, plus any spin–orbit shift from r²SCAN in VASP, lined up by the atoms' potentials in each slab's middle, and followed to the interface along any field there.", "check_against_measurements": {"summary": "The valence offsets were compared with published measurements on 103 pairs, whatever face was measured, and the conduction offsets on 40, many of them derived from measured gaps. They were 0.91 and 0.93 eV off (root mean square). Half of the valence offsets were within 0.38 eV, but 19 missed by over 1 eV, and the worst by 3.9 eV. Sorted afterwards, those with a face that is said to be made neutral by a partly filled plane, or with a warning of a field, did no better than predicting no change, and those with a gap of over 6 eV were about 1.2 eV off. The work and the dipole are unchecked. About a fifth of the library was added after this comparison: most of its magnets, ordered alloys and semimetals, every crystal of over 24 atoms, and those with Pr, Nd or a noble gas.", "properties": {"valence offset": {"bar": "missed, with a mean error in a change of 0.92 eV, against a bar of 0.35 and 1.76 for predicting no change", "least_change_taken_as_resolved": "0.95 eV"}, "conduction offset": {"bar": "missed, with a mean error in a change of 0.70 eV, against a bar of 0.35 and 1.42 for predicting no change", "least_change_taken_as_resolved": "0.95 eV"}}}, "warnings": ["Nothing tests how far the two crystals would react in time, or whether this interface could be grown. Other faces, endings or oxygen contents can give very different values."], "caution": "Some of these results are doubtful; see the notes after them.", "substrate": {"formula": "V2O5", "space_group": "P2_1/m", "lattice_lengths_A": [6.248, 3.549, 6.996], "face": "(001)", "cells_in_the_ending": 1, "outer_planes_before_relaxing": "O, VO at 1.5 Å, O₂ at 2.2 Å, V at 2.8 Å", "on_the_relaxed_bare_face": "each element's outermost atom lies at a depth of 0.0 Å for O and 1.5 Å for V", "hse06_gap_eV": 2.83, "r2scan_rvv10_gap_without_spin_orbit_coupling_eV": 1.75, "spin_orbit_coupling_included": false, "bare_ionisation_energy_eV": 9.77, "bare_electron_affinity_eV": 6.94}, "film": {"formula": "KN3", "space_group": "I4/mcm", "lattice_lengths_A": [6.058, 6.058, 6.907], "face": "(100)", "cells_in_the_ending": 1, "outer_planes_before_relaxing": "N₂, K₂N₂ at 0.8 Å, N₂ at 1.7 Å", "on_the_relaxed_bare_face": "each element's outermost atom lies at a depth of 0.0 Å for N and 0.8 Å for K", "note": "The lattice lengths are the unstrained crystal's, and the bare levels the strained film's.", "hse06_gap_eV": 5.52, "r2scan_rvv10_gap_without_spin_orbit_coupling_eV": 4.62, "spin_orbit_coupling_included": false, "bare_ionisation_energy_eV": 6.14, "bare_electron_affinity_eV": 0.62}, "fit": "1 cell of KN₃(100) on 2 of V₂O₅(001), with [010] along [100], in 44.4 Å² and 132 atoms; the film is strained by +3.1% and +2.8% in the plane and +0.7% along its normal", "values": {"valence_offset_eV": 1.93, "conduction_offset_eV": 4.62, "work_of_separation_J_per_m2": 0.32, "shortest_distance_across_A": 2.83, "interface_dipole_eV": -1.7, "alignment": "staggered (type II), with the lower conduction edge in V₂O₅ and the higher valence edge in KN₃"}, "standard_errors": {}, "definitions": {"valence_offset_eV": "The film's valence edge less the substrate's.", "conduction_offset_eV": "The film's conduction edge less the substrate's.", "work_of_separation_J_per_m2": "The energy to part the interface into two relaxed slabs, with the film still strained.", "shortest_distance_across_A": "The shortest distance between an atom of the substrate and one of the film.", "interface_dipole_eV": "How far joining raises the film's levels against the substrate's, from where a common vacuum level puts them."}, "search": ["the learned potential PET-MAD, with D3's dispersion, relaxed 32 placings, and has a work of separation of 0.55 J/m² for this one", "V₂O₅ ends, before relaxing and in one cell of its face, in O, VO at 1.5 Å, O₂ at 2.2 Å, V at 2.8 Å", "KN₃ ends, before relaxing and in one cell of its face, in N₂, K₂N₂ at 0.8 Å, N₂ at 1.7 Å"], "other_endings": [], "bonding": "shortest distance across 2.83 Å (N–O, the film's atom first); contacts within 1.17 times their covalent radii and 0.7 Å of both atoms' shortest: K–O 9.0 per nm² at 2.83–2.87 Å", "structure": {"cell_A": [[0.0, 6.248, 0.0], [-7.098, 0.0, 0.0], [0.0, 0.0, 53.76]], "symbols": "O O V O O V O O V O O V O O O O V O O V O O V O O V O O O O V O O V O O V O O V O O O O V O O V O O V O O V O O O O V O O V O O V O O V O O O O V O O V O O V O O V O O N N K K N N N N N N K K N N N N N N K K N N N N N N K K N N N N N N K K N N N N N N K K N N N N", "substrate_atoms": 84, "positions_from_the_learned_potential_A": [[-0.88, 1.88, 7.4], [-0.89, 5.88, 8.78], [-0.89, 1.48, 8.91], [-2.66, 1.51, 9.52], [-0.89, 3.38, 9.65], [-0.89, 4.91, 10.2], [-2.66, 5.21, 10.66], [-0.89, 0.82, 11.15], [-2.67, 1.13, 11.59], [-2.66, 2.66, 12.12], [-0.89, 4.53, 12.29], [-2.66, 4.57, 12.9], [-2.66, 0.15, 13.02], [-0.89, 1.95, 14.39], [-2.66, 4.15, 14.4], [-0.89, 5.95, 15.77], [-0.89, 1.55, 15.92], [-2.66, 1.56, 16.52], [-0.89, 3.43, 16.67], [-0.89, 4.97, 17.2], [-2.66, 5.29, 17.67], [-0.89, 0.85, 18.12], [-2.66, 1.16, 18.59], [-2.66, 2.71, 19.12], [-0.89, 4.58, 19.27], [-2.66, 4.58, 19.87], [-2.66, 0.19, 20.02], [-0.89, 1.99, 21.39], [-2.66, 4.18, 21.4], [-0.88, 6.02, 22.79], [-0.89, 1.61, 22.9], [-2.66, 1.63, 23.52], [-0.89, 3.5, 23.66], [-0.89, 5.03, 24.2], [-2.66, 5.34, 24.68], [-0.89, 0.97, 25.15], [-2.66, 1.28, 25.56], [-2.66, 2.8, 26.11], [-0.89, 4.68, 26.28], [-2.67, 4.73, 26.85], [-2.66, 0.28, 27.02], [-2.67, 4.22, 28.36], [-4.43, 1.88, 7.4], [-4.44, 5.88, 8.78], [-4.43, 1.48, 8.91], [-6.21, 1.51, 9.52], [-4.44, 3.38, 9.65], [-4.44, 4.91, 10.2], [-6.21, 5.21, 10.66], [-4.44, 0.82, 11.15], [-6.21, 1.13, 11.59], [-6.21, 2.66, 12.12], [-4.44, 4.53, 12.29], [-6.21, 4.57, 12.9], [-6.21, 0.15, 13.02], [-4.44, 1.95, 14.39], [-6.21, 4.15, 14.4], [-4.44, 5.95, 15.77], [-4.44, 1.55, 15.92], [-6.21, 1.56, 16.52], [-4.44, 3.43, 16.67], [-4.44, 4.97, 17.2], [-6.21, 5.29, 17.67], [-4.44, 0.85, 18.12], [-6.21, 1.16, 18.59], [-6.21, 2.71, 19.12], [-4.44, 4.58, 19.27], [-6.21, 4.58, 19.87], [-6.21, 0.19, 20.02], [-4.44, 1.99, 21.39], [-6.21, 4.18, 21.4], [-4.44, 6.02, 22.79], [-4.44, 1.62, 22.9], [-6.21, 1.64, 23.53], [-4.43, 3.5, 23.67], [-4.44, 5.03, 24.2], [-6.21, 5.33, 24.67], [-4.44, 0.97, 25.15], [-6.21, 1.31, 25.55], [-6.21, 2.82, 26.15], [-4.44, 4.68, 26.28], [-6.22, 4.77, 26.86], [-6.21, 0.32, 27.01], [-6.22, 4.39, 28.4], [-6.23, 5.18, 46.36], [-2.7, 3.1, 46.36], [-0.92, 1.01, 45.61], [-4.47, 1.02, 45.6], [-6.25, 4.21, 45.7], [-2.69, 4.07, 45.71], [-6.26, 3.24, 45.02], [-2.68, 5.05, 45.04], [-2.68, 1.87, 43.47], [-6.26, 0.17, 43.48], [-4.46, 4.14, 42.83], [-0.92, 4.14, 42.76], [-2.68, 1.02, 42.66], [-6.25, 1.02, 42.66], [-2.68, 0.16, 41.85], [-6.24, 1.87, 41.85], [-5.99, 4.86, 40.61], [-2.93, 3.43, 40.61], [-0.91, 1.02, 39.76], [-4.46, 1.01, 39.65], [-6.24, 4.14, 39.7], [-2.69, 4.14, 39.71], [-6.48, 3.42, 38.8], [-2.45, 4.86, 38.8], [-2.44, 1.74, 37.56], [-6.48, 0.3, 37.56], [-4.46, 4.14, 36.71], [-0.91, 4.14, 36.6], [-2.69, 1.02, 36.65], [-6.24, 1.02, 36.66], [-2.93, 0.3, 35.75], [-6.0, 1.73, 35.75], [-6.24, 4.97, 34.57], [-2.7, 3.3, 34.59], [-0.91, 1.01, 33.55], [-4.46, 1.02, 33.48], [-6.24, 4.13, 33.74], [-2.69, 4.15, 33.78], [-6.24, 3.3, 32.92], [-2.67, 4.99, 32.96], [-2.65, 2.11, 31.52], [-6.26, 6.23, 31.5], [-4.45, 4.15, 30.53], [-0.9, 4.15, 30.53], [-2.68, 1.12, 30.86], [-6.22, 0.94, 30.8], [-2.72, 0.14, 30.23], [-6.18, 1.89, 30.12]], "relaxed_positions_A": [[-0.88, 1.88, 7.4], [-0.89, 5.88, 8.78], [-0.89, 1.48, 8.91], [-2.66, 1.51, 9.52], [-0.89, 3.38, 9.65], [-0.89, 4.91, 10.2], [-2.66, 5.21, 10.66], [-0.89, 0.82, 11.15], [-2.67, 1.13, 11.59], [-2.66, 2.66, 12.12], [-0.89, 4.53, 12.29], [-2.66, 4.57, 12.9], [-2.66, 0.15, 13.02], [-0.89, 1.95, 14.39], [-2.66, 4.15, 14.4], [-0.89, 5.95, 15.77], [-0.89, 1.55, 15.92], [-2.66, 1.56, 16.52], [-0.89, 3.43, 16.67], [-0.89, 4.97, 17.2], [-2.66, 5.29, 17.67], [-0.89, 0.85, 18.12], [-2.66, 1.16, 18.59], [-2.66, 2.71, 19.12], [-0.89, 4.58, 19.27], [-2.66, 4.58, 19.87], [-2.66, 0.19, 20.02], [-0.89, 1.99, 21.39], [-2.66, 4.18, 21.4], [-0.89, 6.01, 22.78], [-0.89, 1.62, 22.91], [-2.66, 1.62, 23.51], [-0.89, 3.5, 23.66], [-0.89, 5.04, 24.2], [-2.66, 5.34, 24.68], [-0.89, 0.93, 25.13], [-2.66, 1.23, 25.58], [-2.66, 2.77, 26.12], [-0.89, 4.66, 26.28], [-2.67, 4.66, 26.87], [-2.66, 0.25, 27.02], [-2.67, 4.18, 28.37], [-4.43, 1.88, 7.4], [-4.44, 5.88, 8.78], [-4.43, 1.48, 8.91], [-6.21, 1.51, 9.52], [-4.44, 3.38, 9.65], [-4.44, 4.91, 10.2], [-6.21, 5.21, 10.66], [-4.44, 0.82, 11.15], [-6.21, 1.13, 11.59], [-6.21, 2.66, 12.12], [-4.44, 4.53, 12.29], [-6.21, 4.57, 12.9], [-6.21, 0.15, 13.02], [-4.44, 1.95, 14.39], [-6.21, 4.15, 14.4], [-4.44, 5.95, 15.77], [-4.44, 1.55, 15.92], [-6.21, 1.56, 16.52], [-4.44, 3.43, 16.67], [-4.44, 4.97, 17.2], [-6.21, 5.29, 17.67], [-4.44, 0.85, 18.12], [-6.21, 1.16, 18.59], [-6.21, 2.71, 19.12], [-4.44, 4.58, 19.27], [-6.21, 4.58, 19.87], [-6.21, 0.19, 20.02], [-4.44, 1.99, 21.39], [-6.21, 4.18, 21.4], [-4.44, 6.01, 22.78], [-4.44, 1.62, 22.91], [-6.21, 1.63, 23.51], [-4.43, 3.5, 23.66], [-4.44, 5.04, 24.2], [-6.21, 5.34, 24.68], [-4.44, 0.93, 25.13], [-6.21, 1.26, 25.58], [-6.21, 2.79, 26.15], [-4.44, 4.66, 26.28], [-6.21, 4.69, 26.87], [-6.21, 0.28, 27.0], [-6.22, 4.35, 28.41], [-6.23, 5.18, 46.35], [-2.69, 3.1, 46.35], [-0.91, 1.02, 45.61], [-4.46, 1.02, 45.6], [-6.24, 4.22, 45.7], [-2.68, 4.07, 45.7], [-6.26, 3.24, 45.02], [-2.67, 5.05, 45.03], [-2.67, 1.87, 43.47], [-6.25, 0.18, 43.48], [-4.46, 4.14, 42.83], [-0.91, 4.14, 42.75], [-2.67, 1.02, 42.66], [-6.24, 1.02, 42.66], [-2.68, 0.17, 41.85], [-6.24, 1.87, 41.85], [-5.99, 4.86, 40.6], [-2.92, 3.43, 40.61], [-0.91, 1.02, 39.75], [-4.45, 1.02, 39.65], [-6.23, 4.14, 39.7], [-2.69, 4.15, 39.7], [-6.48, 3.43, 38.8], [-2.45, 4.86, 38.79], [-2.44, 1.74, 37.56], [-6.47, 0.31, 37.56], [-4.46, 4.15, 36.7], [-0.91, 4.14, 36.6], [-2.68, 1.02, 36.65], [-6.23, 1.02, 36.65], [-2.93, 0.3, 35.75], [-5.99, 1.74, 35.74], [-6.23, 4.97, 34.52], [-2.69, 3.3, 34.53], [-0.9, 1.02, 33.65], [-4.46, 1.02, 33.53], [-6.23, 4.13, 33.7], [-2.67, 4.16, 33.72], [-6.24, 3.28, 32.88], [-2.66, 5.01, 32.91], [-2.64, 2.06, 31.5], [-6.26, 6.27, 31.46], [-4.45, 4.15, 30.62], [-0.9, 4.15, 30.62], [-2.67, 1.09, 30.82], [-6.24, 0.98, 30.75], [-2.71, 0.12, 30.17], [-6.21, 1.93, 30.08]], "largest_force_eV_per_A": 0.02}, "notes_on_the_results": {"warnings": ["In the slab of KN₃, the elements' potentials have shifted from the bulk's by amounts that differ by 0.39 eV, and their mean places its edges.", "In the joined cell, through much of the slab of KN₃, some distances between neighbours have changed by about 0.3 Å beyond any strain, so it may no longer have the structure that is named."]}, "run_times": ["structure search with the learned potential PET-MAD and D3 (132 atoms): 431 s on 16 vCPUs (AMD EPYC).", "r²SCAN+rVV10 potentials and edges of a bulk crystal in our DFT code, 2 runs (8 to 14 atoms): 4 to 6 s each on 16 vCPUs (AMD EPYC).", "HSE06 band edges of a bulk crystal in our DFT code, 2 runs (8 to 14 atoms): 11 s each on 16 vCPUs (AMD EPYC).", "r²SCAN+rVV10 relaxation of a slab in our DFT code, 3 runs (48 to 132 atoms): 28 to 351 s each on 16 vCPUs (AMD EPYC).", "r²SCAN+rVV10 single point of a slab in our DFT code, 3 runs (48 to 132 atoms): 25 to 305 s each on 16 vCPUs (AMD EPYC, Intel Xeon)."]}